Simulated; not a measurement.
{"formula": "LiSr2OsN4", "space_group": "P2_1/m", "property": "Bader charges", "method": {"name": "r²SCAN, with Bader's analysis of the density", "program": "our DFT code", "known_error": "In our tests on over 100 crystals, our DFT code's and VASP's mean charges of an element differed by 0.01 e in the median, and by about 0.3 e at most, in perchlorates, where our DFT code's match a calculation with all the electrons."}, "notes": ["Sites are numbered by element in the order of the structure's list, and are given only where an element's atoms differ by 0.05 e or more.", "A Bader charge is not an oxidation state: in a salt it's usually smaller, and in an alloy it also counts how the atoms share the space.", "Our own script averages the atoms' charges, and gives any maximum of the density on a bond between two like atoms of a non-metal or metalloid to those atoms.", "The values leave out spin–orbit coupling.", "The remaining notes are on the crystal's structure and ground state.", "r²SCAN can choose the wrong magnetic order, or give one to a crystal that really has none."], "caution": "The crystal's structure or ground state is in some doubt; see the notes after the results.", "structure": {"cell": {"a": 6.162, "b": 5.824, "c": 6.895, "beta": 106.73}, "sites": [["Li", "2e", 0.1893, 0.25, 0.3117], ["Sr", "2e", 0.7229, 0.25, 0.4303], ["Sr", "2e", 0.7661, 0.25, 0.9414], ["Os", "2e", 0.2258, 0.25, 0.8019], ["N", "2e", 0.3842, 0.25, 0.067], ["N", "2e", 0.3957, 0.25, 0.6237], ["N", "4f", 0.0305, 0.0063, 0.7499]], "relaxed_in": "r²SCAN", "starting_structure": "a guess, made by putting other elements into another crystal's structure, and relaxing or resizing it with learned potentials"}, "values": {"mean_charges_e": {"Li": 0.88, "Sr": 1.51, "Os": 1.78, "N": -1.42}, "charges_of_unlike_sites_e": {"N1": -1.37, "N2": -1.45, "N3": -1.43}, "mean_basin_volumes_Å3": {"Li": 3.3, "Sr": 17.0, "Os": 13.5, "N": 16.9}}, "ground_state": {"method": "r²SCAN", "program": "our DFT code", "energy_above_hull_meV_per_atom": 0, "magnetic_order": "antiferromagnetic"}, "notes_on_the_results": {"notes": ["The remaining notes are on the crystal's structure and ground state.", "In r²SCAN, a gap as narrow as this crystal's is often half the real one, or less."]}, "run_times": {"this_property": ["Our DFT code, r²SCAN single point with Bader charges (32 atoms, 105 k-points, spin-polarised): 32 s on 16 vCPUs (AMD EPYC)."]}}